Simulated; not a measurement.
{"series": "The 180° wall on (100), with the tetragonal pattern reversed and the polar layers in register, moving so that the threefold oxygens pass through the cations' plane, into the next tetrahedron along c, in ZrO₂, on its own relaxed lattice, with a defect at (0, 0, 0) and (0.25, −0.25, −0.25) of the non-polar parent's cell, in a supercell of 192 sites", "what_changes": "the defect", "about": "These values are gathered from the members' own records, and the series may have further members that aren't given here. A pair of members is compared in the methods that have both. The methods disagree on it if two put it in opposite orders, each by more than any stated margin, and it's otherwise too close to tell if one is within that margin. Signs are counted likewise. A percentage is null where the mean size is within the margin. Agreement between methods doesn't show that they're right.", "quantities": [{"quantity": "the defect's binding energy to the wall, in eV", "methods_and_checks": ["Plane-wave PAW DFT at 0 K in the DFT code. The structures are r²SCAN+rVV10's, and the other methods are single points on those, scaled to their own lattices. No measured binding energy was found. In cells of 1.5 to 2.25 times the area, those of 54 cases in wurtzites changed on average by 7% of their mean size (one more took another form), three in PbTiO₃ by 27% and nine in HfO₂ by 23%."], "members": [{"member": "La in place of Zr paired with a vacancy of O, with a charge of +1", "note": "At 2 of its places the flat wall was no minimum, and all or part of it moved with no barrier. At its lowest place the wall is partway through a step. Holding it there costs more for a larger area, so the binding depends on the defects' spacing.", "r²SCAN+rVV10": 0.82, "r²SCAN": 0.867, "PBEsol": 0.806, "LDA": 0.788, "HSE06": 0.94}, {"member": "Y in place of Zr paired with a vacancy of O, with a charge of +1", "note": "At 2 of its places the flat wall was no minimum, and all or part of it moved with no barrier. At its lowest place the wall is partway through a step. Holding it there costs more for a larger area, so the binding depends on the defects' spacing.", "r²SCAN+rVV10": 0.858, "r²SCAN": 0.906, "PBEsol": 0.829, "LDA": 0.8, "HSE06": 0.968}], "agreement": {"margin": 0.02, "all methods": {"on_each_member's_sign": {"agree": 2, "disagree": 0}, "on_each_pair's_order": {"agree": 0, "disagree": 0, "too_close_to_tell": 1}}, "r²SCAN against r²SCAN+rVV10": {"on_each_member's_sign": {"agree": 2, "disagree": 0}, "on_each_pair's_order": {"agree": 1, "disagree": 0}, "mean_difference": 0.0475, "mean_absolute_difference_as_percent_of_the_mean_size": 5.7, "mean_absolute_difference_in_changes_between_members_as_percent_of_their_mean_size": 2.6}, "PBEsol against r²SCAN+rVV10": {"on_each_member's_sign": {"agree": 2, "disagree": 0}, "on_each_pair's_order": {"agree": 1, "disagree": 0}, "mean_difference": -0.0215, "mean_absolute_difference_as_percent_of_the_mean_size": 2.6, "mean_absolute_difference_in_changes_between_members_as_percent_of_their_mean_size": 39.5}, "LDA against r²SCAN+rVV10": {"on_each_member's_sign": {"agree": 2, "disagree": 0}, "on_each_pair's_order": {"agree": 0, "disagree": 0, "too_close_to_tell": 1}, "mean_difference": -0.045, "mean_absolute_difference_as_percent_of_the_mean_size": 5.4, "mean_absolute_difference_in_changes_between_members_as_percent_of_their_mean_size": 68.4}, "HSE06 against r²SCAN+rVV10": {"on_each_member's_sign": {"agree": 2, "disagree": 0}, "on_each_pair's_order": {"agree": 1, "disagree": 0}, "mean_difference": 0.115, "mean_absolute_difference_as_percent_of_the_mean_size": 13.7, "mean_absolute_difference_in_changes_between_members_as_percent_of_their_mean_size": 26.3}}}, {"quantity": "the highest climb to pass the defect, in the harder direction, less the clean wall's barrier, in eV", "methods_and_checks": ["Plane-wave PAW DFT at 0 K in the DFT code. The structures are r²SCAN+rVV10's, and the other methods are single points on those, scaled to their own lattices. These barriers are for a periodic cell, and none has been checked against a measurement. In AlN eight defects' effects on one changed by 100% of their mean size, on average, in a cell of twice the area."], "members": [{"member": "La in place of Zr paired with a vacancy of O, with a charge of +1", "note": "At 2 of its places the flat wall was no minimum, and all or part of it moved with no barrier. At its lowest place the wall is partway through a step. Holding it there costs more for a larger area, so the binding depends on the defects' spacing. Switching carries one part of the defect along, and a wall that leaves it behind wasn't calculated.", "r²SCAN+rVV10": 1.148, "r²SCAN": 1.161, "PBEsol": 1.065, "LDA": 1.063, "HSE06": 1.21}, {"member": "Y in place of Zr paired with a vacancy of O, with a charge of +1", "note": "At 2 of its places the flat wall was no minimum, and all or part of it moved with no barrier. At its lowest place the wall is partway through a step. Holding it there costs more for a larger area, so the binding depends on the defects' spacing. Band 2 has a well on its way. Between its images the highest climbs, upwards and downwards, are 0.30 and 0.99 eV in r²SCAN+rVV10, while the other values count only its top and its ends. Switching carries one part of the defect along, and a wall that leaves it behind wasn't calculated.", "r²SCAN+rVV10": 1.086, "r²SCAN": 1.118, "PBEsol": 1.028, "LDA": 1.021, "HSE06": 1.181}], "agreement": {"margin": 0.02, "all methods": {"on_each_member's_sign": {"agree": 2, "disagree": 0}, "on_each_pair's_order": {"agree": 1, "disagree": 0}}, "r²SCAN against r²SCAN+rVV10": {"on_each_member's_sign": {"agree": 2, "disagree": 0}, "on_each_pair's_order": {"agree": 1, "disagree": 0}, "mean_difference": 0.0225, "mean_absolute_difference_as_percent_of_the_mean_size": 2.0, "mean_absolute_difference_in_changes_between_members_as_percent_of_their_mean_size": 30.6}, "PBEsol against r²SCAN+rVV10": {"on_each_member's_sign": {"agree": 2, "disagree": 0}, "on_each_pair's_order": {"agree": 1, "disagree": 0}, "mean_difference": -0.0705, "mean_absolute_difference_as_percent_of_the_mean_size": 6.3, "mean_absolute_difference_in_changes_between_members_as_percent_of_their_mean_size": 40.3}, "LDA against r²SCAN+rVV10": {"on_each_member's_sign": {"agree": 2, "disagree": 0}, "on_each_pair's_order": {"agree": 1, "disagree": 0}, "mean_difference": -0.075, "mean_absolute_difference_as_percent_of_the_mean_size": 6.7, "mean_absolute_difference_in_changes_between_members_as_percent_of_their_mean_size": 32.3}, "HSE06 against r²SCAN+rVV10": {"on_each_member's_sign": {"agree": 2, "disagree": 0}, "on_each_pair's_order": {"agree": 1, "disagree": 0}, "mean_difference": 0.0785, "mean_absolute_difference_as_percent_of_the_mean_size": 7.0, "mean_absolute_difference_in_changes_between_members_as_percent_of_their_mean_size": 53.2}}}]}